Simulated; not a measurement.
{"series": "Core-level shifts of the host's atoms around a guest on a site of Ga next to Zn on a site of Ga in zinc-blende GaAs", "what_changes": "the guest and the charge, and with them at times the shape or the kind of site", "about": "These values are gathered from the members' own records, and the series may have further members that aren't given here. A pair of members is compared in the methods that have both. The methods disagree on it if two put it in opposite orders, each by more than any stated margin, and it's otherwise too close to tell if one is within that margin. Signs are counted likewise. A percentage is null where the mean size is within the margin. Agreement between methods doesn't show that they're right.", "quantities": [{"quantity": "the As 3d shift of any As that is bonded to H, or else of the defect's own As, or else of the one whose bonds it changes most, or if our count of bonds finds none, of the one within 5.5 Å that has the largest initial-state shift, against its own site in the perfect crystal (or, if it's on none, the mean of the sites), in eV", "methods_and_checks": ["Each is a ΔSCF shift in VASP, with a whole core hole, on r²SCAN's structure in a cell of 216 sites, and is positive for a higher binding energy. A small v is a vacancy. This method missed its lab check: r²SCAN's shifts of hosts' atoms were a mean 56% off those measured for the same bonds at surfaces, at interfaces and in films, mostly too large at charged defects and too small at neutral ones, and its shifts of guests were 89% off. That of Si–H in silicon had the wrong sign, and no metal's line was checked. This PAW file for As freezes the shallow 3d shell that holds the hole, which can put its shifts off, above all beside O or F. With one k-point, atoms that should be alike beside a deep defect in silicon can differ in their places and shifts, and the most shifted of them is the one given. This host's narrow gap probably gives it the same error."], "members": [{"member": "B_Ga–Zn_Ga(-1)", "note": "The As is on or near a site of its own, 2.1 Å from the nearest part of the defect, and has 1 B at 2.15 Å, 1 Zn at 2.47 Å and 2 Ga at 2.47 Å.", "r²SCAN": -0.3, "HSE06": -0.31, "PBEsol": -0.27}, {"member": "Si_Ga–Zn_Ga(0)", "note": "The As is on or near a site of its own, 2.4 Å from the nearest part of the defect, and has 1 Si at 2.37 Å, 2 Ga at 2.47 Å and 1 Zn at 2.48 Å. Another As's initial-state shift in r²SCAN is the other way, -0.35 eV against this one's +0.06.", "r²SCAN": 0.1, "HSE06": 0.09, "PBEsol": 0.09}, {"member": "Sn_Ga–Zn_Ga(0)", "note": "The As is on or near a site of its own, 2.5 Å from the nearest part of the defect, and has 2 Ga at 2.44 Å, 1 Zn at 2.45 Å and 1 Sn at 2.58 Å.", "r²SCAN": -0.01, "HSE06": -0.01, "PBEsol": -0.01}], "agreement": {"margin": 0.1, "all methods": {"on_each_member's_sign": {"agree": 1, "disagree": 0, "too_close_to_tell": 2}, "on_each_pair's_order": {"agree": 2, "disagree": 0, "too_close_to_tell": 1}}, "HSE06 against r²SCAN": {"on_each_member's_sign": {"agree": 1, "disagree": 0, "too_close_to_tell": 2}, "on_each_pair's_order": {"agree": 2, "disagree": 0, "too_close_to_tell": 1}, "mean_difference": -0.00667, "mean_absolute_difference_as_percent_of_the_mean_size": 4.9, "mean_absolute_difference_in_changes_between_members_as_percent_of_their_mean_size": 2.5}, "PBEsol against r²SCAN": {"on_each_member's_sign": {"agree": 1, "disagree": 0, "too_close_to_tell": 2}, "on_each_pair's_order": {"agree": 2, "disagree": 0, "too_close_to_tell": 1}, "mean_difference": 0.00667, "mean_absolute_difference_as_percent_of_the_mean_size": 9.8, "mean_absolute_difference_in_changes_between_members_as_percent_of_their_mean_size": 10.0}}}]}